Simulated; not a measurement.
{"series": "Wet etching by HF₂⁻, with 3 further water molecules: Si(OSiH₃)–OSiH₃, with OH or F on the centre", "what_changes": "the number of F groups on the centre", "about": "These values are gathered from the members' own records, and the series may have further members that aren't given here. A pair of members is compared in the methods that have both. The methods disagree on it if two put it in opposite orders, each by more than any stated margin, and it's otherwise too close to tell if one is within that margin. Signs are counted likewise. A percentage is null where the mean size is within the margin. Agreement between methods doesn't show that they're right.", "quantities": [{"quantity": "the free-energy barrier at 25 °C, in kJ/mol, as the largest rise from the separate reactants, their complex or an intermediate", "methods_and_checks": ["Each cluster is a free molecule, whose name gives the bond that breaks after a dash, or as atoms 1 and 2 of its SMILES, and one step's rate isn't a film's etch rate. The functionals' values are def2-TZVPD single points by PySCF 2.15.1, in SMD water unless another continuum is named, on B3LYP-D4's structures, which a learned potential proposed, and with B3LYP-D4's vibrations. Any CCSD(T) is Psi4 1.11's DLPNO, with MP2's correction to the basis limit and ωB97M-V's solvation. The separate reactants are the cluster alone, and the etchant with its waters, each at 1 mol/L but for water, which is pure. Every method's barrier is along the path whose top is the lowest found by ωB97M-V, though it may start from a minimum beside that path, and every method's highest free energy is on that same path, which needn't be the lowest by the other methods. These calculations missed their check against measurements. ωB97M-V's barriers are 13 kJ/mol (17%) off on average for molecules in water, and order 49 of 53 clearly different pairs rightly, but its differences are about as far off as the measured ones are large. Against films' etch rates it's 27 kJ/mol (30%) off for Si, Ge and their compounds, and 44 (54%) too low for metals' oxides. It orders only 24 of 35 clear pairs of films rightly, and wrongly makes nitride faster than silica in dilute HF, and Ge slower than Si in H₂O₂."], "members": [{"member": "Si(OSiH₃)(OH)₂–OSiH₃", "note": "Associative. Its record lists a doubt.", "ωB97M-V": 56.4, "PBE0-D3(BJ)": 58.3, "r²SCAN-D4": 43.6, "LC-ωPBE-D3(BJ)": 64.7, "CCSD(T)": 71.1, "ωB97M-V in C-PCM": 55.1}, {"member": "Si(OSiH₃)(OH)F–OSiH₃", "note": "Associative.", "ωB97M-V": 51.9, "PBE0-D3(BJ)": 56.6, "r²SCAN-D4": 43.5, "LC-ωPBE-D3(BJ)": 62.4, "CCSD(T)": 61.8, "ωB97M-V in C-PCM": 48.4}, {"member": "Si(OSiH₃)F₂–OSiH₃", "note": "Associative.", "ωB97M-V": 32.8, "PBE0-D3(BJ)": 45.9, "r²SCAN-D4": 29.6, "LC-ωPBE-D3(BJ)": 43.6, "CCSD(T)": 50.8, "ωB97M-V in C-PCM": 39.6}], "agreement": {"margin": 4.0, "all methods": {"on_each_member's_sign": {"agree": 3, "disagree": 0}, "on_each_pair's_order": {"agree": 2, "disagree": 0, "too_close_to_tell": 1}}, "PBE0-D3(BJ) against ωB97M-V": {"on_each_member's_sign": {"agree": 3, "disagree": 0}, "on_each_pair's_order": {"agree": 2, "disagree": 0, "too_close_to_tell": 1}, "mean_difference": 6.57, "mean_absolute_difference_as_percent_of_the_mean_size": 14.0, "mean_absolute_difference_in_changes_between_members_as_percent_of_their_mean_size": 47.5}, "r²SCAN-D4 against ωB97M-V": {"on_each_member's_sign": {"agree": 3, "disagree": 0}, "on_each_pair's_order": {"agree": 2, "disagree": 0, "too_close_to_tell": 1}, "mean_difference": -8.13, "mean_absolute_difference_as_percent_of_the_mean_size": 17.3, "mean_absolute_difference_in_changes_between_members_as_percent_of_their_mean_size": 40.7}, "LC-ωPBE-D3(BJ) against ωB97M-V": {"on_each_member's_sign": {"agree": 3, "disagree": 0}, "on_each_pair's_order": {"agree": 2, "disagree": 0, "too_close_to_tell": 1}, "mean_difference": 9.87, "mean_absolute_difference_as_percent_of_the_mean_size": 21.0, "mean_absolute_difference_in_changes_between_members_as_percent_of_their_mean_size": 10.6}, "CCSD(T) against ωB97M-V": {"on_each_member's_sign": {"agree": 3, "disagree": 0}, "on_each_pair's_order": {"agree": 3, "disagree": 0}, "mean_difference": 14.2, "mean_absolute_difference_as_percent_of_the_mean_size": 30.2, "mean_absolute_difference_in_changes_between_members_as_percent_of_their_mean_size": 34.3}, "ωB97M-V in C-PCM against ωB97M-V": {"on_each_member's_sign": {"agree": 3, "disagree": 0}, "on_each_pair's_order": {"agree": 3, "disagree": 0}, "mean_difference": 0.667, "mean_absolute_difference_as_percent_of_the_mean_size": 8.2, "mean_absolute_difference_in_changes_between_members_as_percent_of_their_mean_size": 43.6}}}, {"quantity": "the path's highest free energy above the separate reactants at 25 °C, in kJ/mol", "methods_and_checks": ["Each cluster is a free molecule, whose name gives the bond that breaks after a dash, or as atoms 1 and 2 of its SMILES, and one step's rate isn't a film's etch rate. The functionals' values are def2-TZVPD single points by PySCF 2.15.1, in SMD water unless another continuum is named, on B3LYP-D4's structures, which a learned potential proposed, and with B3LYP-D4's vibrations. Any CCSD(T) is Psi4 1.11's DLPNO, with MP2's correction to the basis limit and ωB97M-V's solvation. The separate reactants are the cluster alone, and the etchant with its waters, each at 1 mol/L but for water, which is pure. Every method's barrier is along the path whose top is the lowest found by ωB97M-V, though it may start from a minimum beside that path, and every method's highest free energy is on that same path, which needn't be the lowest by the other methods. These calculations missed their check against measurements. ωB97M-V's barriers are 13 kJ/mol (17%) off on average for molecules in water, and order 49 of 53 clearly different pairs rightly, but its differences are about as far off as the measured ones are large. Against films' etch rates it's 27 kJ/mol (30%) off for Si, Ge and their compounds, and 44 (54%) too low for metals' oxides. It orders only 24 of 35 clear pairs of films rightly, and wrongly makes nitride faster than silica in dilute HF, and Ge slower than Si in H₂O₂."], "members": [{"member": "Si(OSiH₃)(OH)₂–OSiH₃", "ωB97M-V": 56.4, "PBE0-D3(BJ)": 58.3, "r²SCAN-D4": 43.6, "LC-ωPBE-D3(BJ)": 64.7, "CCSD(T)": 71.1, "ωB97M-V in C-PCM": 55.1}, {"member": "Si(OSiH₃)(OH)F–OSiH₃", "ωB97M-V": 51.9, "PBE0-D3(BJ)": 56.6, "r²SCAN-D4": 43.5, "LC-ωPBE-D3(BJ)": 62.4, "CCSD(T)": 61.8, "ωB97M-V in C-PCM": 48.4}, {"member": "Si(OSiH₃)F₂–OSiH₃", "ωB97M-V": 32.8, "PBE0-D3(BJ)": 45.9, "r²SCAN-D4": 29.6, "LC-ωPBE-D3(BJ)": 43.6, "CCSD(T)": 50.8, "ωB97M-V in C-PCM": 39.6}], "agreement": {"margin": 4.0, "all methods": {"on_each_member's_sign": {"agree": 3, "disagree": 0}, "on_each_pair's_order": {"agree": 2, "disagree": 0, "too_close_to_tell": 1}}, "PBE0-D3(BJ) against ωB97M-V": {"on_each_member's_sign": {"agree": 3, "disagree": 0}, "on_each_pair's_order": {"agree": 2, "disagree": 0, "too_close_to_tell": 1}, "mean_difference": 6.57, "mean_absolute_difference_as_percent_of_the_mean_size": 14.0, "mean_absolute_difference_in_changes_between_members_as_percent_of_their_mean_size": 47.5}, "r²SCAN-D4 against ωB97M-V": {"on_each_member's_sign": {"agree": 3, "disagree": 0}, "on_each_pair's_order": {"agree": 2, "disagree": 0, "too_close_to_tell": 1}, "mean_difference": -8.13, "mean_absolute_difference_as_percent_of_the_mean_size": 17.3, "mean_absolute_difference_in_changes_between_members_as_percent_of_their_mean_size": 40.7}, "LC-ωPBE-D3(BJ) against ωB97M-V": {"on_each_member's_sign": {"agree": 3, "disagree": 0}, "on_each_pair's_order": {"agree": 2, "disagree": 0, "too_close_to_tell": 1}, "mean_difference": 9.87, "mean_absolute_difference_as_percent_of_the_mean_size": 21.0, "mean_absolute_difference_in_changes_between_members_as_percent_of_their_mean_size": 10.6}, "CCSD(T) against ωB97M-V": {"on_each_member's_sign": {"agree": 3, "disagree": 0}, "on_each_pair's_order": {"agree": 3, "disagree": 0}, "mean_difference": 14.2, "mean_absolute_difference_as_percent_of_the_mean_size": 30.2, "mean_absolute_difference_in_changes_between_members_as_percent_of_their_mean_size": 34.3}, "ωB97M-V in C-PCM against ωB97M-V": {"on_each_member's_sign": {"agree": 3, "disagree": 0}, "on_each_pair's_order": {"agree": 3, "disagree": 0}, "mean_difference": 0.667, "mean_absolute_difference_as_percent_of_the_mean_size": 8.2, "mean_absolute_difference_in_changes_between_members_as_percent_of_their_mean_size": 43.6}}}]}